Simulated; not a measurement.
{"series": "Adsorption of the compounds MMe3 on hydroxylated wurtzite ZnO(0001), with 5.6 bridging OH per nm²", "what_changes": "the central atom M", "about": "These values are gathered from the members' own records, and the series may have further members that aren't given here. A pair of members is compared in the methods that have both. The methods disagree on it if two put it in opposite orders, each by more than any stated margin, and it's otherwise too close to tell if one is within that margin. Signs are counted likewise. A percentage is null where the mean size is within the margin. Agreement between methods doesn't show that they're right.", "quantities": [{"quantity": "adsorption energy, in eV", "methods_and_checks": ["Plane-wave PAW DFT, with one adsorbate in a periodic slab's cell. A learned potential proposed the poses, r²SCAN+rVV10 relaxed the best, and the other functionals took its lowest structure, which they relaxed again on metals and left as it was elsewhere, so another form may be lower in them. Each value is for the lowest structure found in which the adsorbate stays whole, counted from the clean slab and the free adsorbate, and is negative for binding. A member that reacted in every start, or in effect in its lowest structure, is missing. Reactions weren't searched for and no barrier was calculated, so a member with no remark on a lower product may be only metastable too. Members can also differ in their cell, as each one's coverage shows, and unlike surfaces in their slab's thickness and in how fully they're ended."], "members": [{"member": "AlMe3", "note": "0.9 per nm²; Al bonded to the surface's O at 1.86 Å, with 2 Al–C bonds much stretched, with 5 Zn–O bonds of the slab opened; counted from the monomer, though its vapour can be largely dimers; the search also met a lower product of a reaction, at -3.37 eV in r²SCAN+rVV10; its class is unchecked against measurements; its own record has a doubt", "r²SCAN+rVV10": -2.31, "rev-vdW-DF2": -1.93, "RPBE-D3": -2.37, "HSE06-D3": -2.34, "ωB97M-V": -2.26}, {"member": "GaMe3", "note": "0.9 per nm²; Ga bonded to the surface's O at 1.95 Å, with 5 Zn–O bonds of the slab opened; the search also met a lower product of a reaction, at -2.20 eV in r²SCAN+rVV10; its class is unchecked against measurements", "r²SCAN+rVV10": -1.72, "rev-vdW-DF2": -1.3, "RPBE-D3": -1.56, "HSE06-D3": -1.79, "ωB97M-V": -1.64}, {"member": "InMe3", "note": "0.9 per nm²; In bonded to the surface's O at 2.20 Å, with 6 Zn–O bonds of the slab opened; the search also met a lower product of a reaction, at -2.18 eV in r²SCAN+rVV10; its class is unchecked against measurements", "r²SCAN+rVV10": -1.59, "rev-vdW-DF2": -1.14, "RPBE-D3": -1.5, "HSE06-D3": -1.5, "ωB97M-V": -1.41}], "agreement": {"margin": 0.05, "all methods": {"on_each_member's_sign": {"agree": 3, "disagree": 0}, "on_each_pair's_order": {"agree": 3, "disagree": 0}}, "rev-vdW-DF2 against r²SCAN+rVV10": {"on_each_member's_sign": {"agree": 3, "disagree": 0}, "on_each_pair's_order": {"agree": 3, "disagree": 0}, "mean_difference": 0.417, "mean_absolute_difference_as_percent_of_the_mean_size": 22.2, "mean_absolute_difference_in_changes_between_members_as_percent_of_their_mean_size": 9.7}, "RPBE-D3 against r²SCAN+rVV10": {"on_each_member's_sign": {"agree": 3, "disagree": 0}, "on_each_pair's_order": {"agree": 3, "disagree": 0}, "mean_difference": 0.0633, "mean_absolute_difference_as_percent_of_the_mean_size": 5.5, "mean_absolute_difference_in_changes_between_members_as_percent_of_their_mean_size": 30.6}, "HSE06-D3 against r²SCAN+rVV10": {"on_each_member's_sign": {"agree": 3, "disagree": 0}, "on_each_pair's_order": {"agree": 3, "disagree": 0}, "mean_difference": -0.00333, "mean_absolute_difference_as_percent_of_the_mean_size": 3.4, "mean_absolute_difference_in_changes_between_members_as_percent_of_their_mean_size": 22.2}, "ωB97M-V against r²SCAN+rVV10": {"on_each_member's_sign": {"agree": 3, "disagree": 0}, "on_each_pair's_order": {"agree": 3, "disagree": 0}, "mean_difference": 0.103, "mean_absolute_difference_as_percent_of_the_mean_size": 5.5, "mean_absolute_difference_in_changes_between_members_as_percent_of_their_mean_size": 18.1}}}]}